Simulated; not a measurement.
{"formula": "Pt5Ga2", "space_group": "Pnma", "property": "plasma frequency and Fermi velocity", "method": {"name": "r²SCAN", "program": "The DFT code and BoltzTraP2 26.3.1", "known_error": "In our tests on 28 metals, its plasma frequencies missed the measured ones by 13% in the median and were mostly too high, most of all in the magnets Fe and FeSn, at 1.7 and 2.6 times the measured."}, "notes": ["BoltzTraP2 interpolated the bands from 612 irreducible k-points. The sums over the Fermi surface are at 300 K, without spin–orbit coupling. The plasma frequency is Drude's, unscreened. All electrons are taken to have one mean free path λ, which isn't calculated. Correlations that make electrons heavier are left out."], "structure": {"cell": {"a": 5.499, "b": 4.084, "c": 18.677}, "sites": [["Pt", "4c", 0.0319, 0.25, 0.0888], ["Pt", "4c", 0.0353, 0.25, 0.3801], ["Pt", "4c", 0.1654, 0.25, 0.8199], ["Pt", "4c", 0.1396, 0.25, 0.2337], ["Pt", "4c", 0.1676, 0.25, 0.5302], ["Ga", "4c", 0.1737, 0.25, 0.6743], ["Ga", "4c", 0.1993, 0.25, 0.9569]], "relaxed_in": "r²SCAN", "starting_structure": "a guess, made by putting other elements into another crystal's structure, and relaxing or resizing it with learned potentials"}, "values": {"plasma_frequency_eV": 2.11, "rms_fermi_velocity_1e5_m_per_s": 2.44, "resistivity_times_mean_free_path_1e-16_ohm_m2": 30.3, "lowest_plasma_frequency_eV": 1.92, "highest_plasma_frequency_eV": 2.22, "resistivity_times_mean_free_path_along_best_axis_1e-16_ohm_m2": 25.6, "resistivity_times_mean_free_path_along_worst_axis_1e-16_ohm_m2": 35.0}, "ground_state": {"method": "r²SCAN", "program": "dft", "energy_above_hull_meV_per_atom": 20, "magnetic_order": "none"}, "notes_on_the_results": {"notes": ["The plasma frequency is 2.22 eV along c, 2.18 along b and 1.92 along a, with a root mean square of 2.11. On their own k-mesh, these sums have 0.43 states per eV and atom at the Fermi level.", "The resistivity times λ is 25.6 × 10⁻¹⁶ Ω m² along b, 31.9 along c and 35.0 along a, with a harmonic mean of 30.3."]}, "run_times": {"this_property": ["r²SCAN single point with band energies, 8 runs (28 atoms, 120 k-points): from 15 s (bands at 45 k-points) to 5.2 min (bands at 306 k-points) on 16 vCPUs, summing to 19 min.", "BoltzTraP2, band interpolation and Boltzmann transport, 4 runs (28 atoms, 14 bands): from 3 s (45 irreducible k-points) to 6 s (612 irreducible k-points) on 4 vCPUs (AMD EPYC), summing to 15 s.", "Together these used 5.0 vCPU-hours."]}}